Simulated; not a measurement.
{"series": "Adsorption of HfCp2Cl2 on metals with adsorbed O", "what_changes": "the metal, with its usual cover of O", "about": "These values are gathered from the members' own records, and the series may have further members that aren't given here. A pair of members is compared in the methods that have both. The methods disagree on it if two put it in opposite orders, each by more than any stated margin, and it's otherwise too close to tell if one is within that margin. Signs are counted likewise. A percentage is null where the mean size is within the margin. Agreement between methods doesn't show that they're right.", "quantities": [{"quantity": "adsorption energy, in eV", "methods_and_checks": ["Plane-wave PAW DFT, with one adsorbate in a periodic slab's cell. A learned potential proposed the poses, r²SCAN+rVV10 relaxed the best, and the other functionals took its lowest structure, which they relaxed again on metals and left as it was elsewhere, so another form may be lower in them. Each value is for the lowest structure found in which the adsorbate stays whole, counted from the clean slab and the free adsorbate, and is negative for binding. A member that reacted in every start, or in effect in its lowest structure, is missing. Reactions weren't searched for and no barrier was calculated, so a member with no remark on a lower product may be only metastable too. Members can also differ in their cell, as each one's coverage shows, and unlike surfaces in their slab's thickness and in how fully they're ended."], "members": [{"member": "Mo(110), with half a layer of O in threefold hollows (2×1)", "note": "0.9 per nm²; Hf bonded to the surface's O at 2.15 Å; its class is unchecked against measurements", "r²SCAN+rVV10": -1.89, "rev-vdW-DF2": -1.56, "vdW-DF2": -1.12}, {"member": "Ru(0001), with a quarter layer of O in hcp hollows (2×2)", "note": "1.0 per nm²; Hf bonded to the surface's O at 2.13 Å; its class is unchecked against measurements", "r²SCAN+rVV10": -2.36, "rev-vdW-DF2": -1.96, "vdW-DF2": -1.36}, {"member": "W(110), with half a layer of O in threefold hollows (2×1)", "note": "0.9 per nm²; Hf bonded to the surface's O at 2.19 Å; its class is unchecked against measurements", "r²SCAN+rVV10": -1.59, "rev-vdW-DF2": -1.27, "vdW-DF2": -0.82}], "agreement": {"margin": 0.05, "all methods": {"on_each_member's_sign": {"agree": 3, "disagree": 0}, "on_each_pair's_order": {"agree": 3, "disagree": 0}}, "rev-vdW-DF2 against r²SCAN+rVV10": {"on_each_member's_sign": {"agree": 3, "disagree": 0}, "on_each_pair's_order": {"agree": 3, "disagree": 0}, "mean_difference": 0.35, "mean_absolute_difference_as_percent_of_the_mean_size": 18.0, "mean_absolute_difference_in_changes_between_members_as_percent_of_their_mean_size": 10.4}, "vdW-DF2 against r²SCAN+rVV10": {"on_each_member's_sign": {"agree": 3, "disagree": 0}, "on_each_pair's_order": {"agree": 3, "disagree": 0}, "mean_difference": 0.847, "mean_absolute_difference_as_percent_of_the_mean_size": 43.5, "mean_absolute_difference_in_changes_between_members_as_percent_of_their_mean_size": 29.9}}}]}